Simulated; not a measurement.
{"formula": "FeNbTe4", "space_group": "Pmn2_1", "property": "orbital make-up of the electronic states", "method": {"name": "r²SCAN+rVV10, with Löwdin's projections of the states", "program": "our DFT code", "known_error": "In our tests on 61 crystals, our DFT code and VASP agreed within 0.05 eV on a centre and 1 point on a share nine times in ten, but another choice of orbitals often changes a share by 10 to 60% of itself, and typically moves a centre by 0.1 eV, or by 0.3 for an early metal's d and 0.7 for a metal's p."}, "notes": ["Our DFT code projects the states on free atoms' orbitals, made orthogonal by Löwdin's method, and our own script averages over energy, so counts and shares are approximate.", "A shell's centre is the mean energy of the middle 80% of its filled states, over all its element's atoms, and its marks are the means around their 10% and 90% points. Its count includes its share of the bonds, so a formally empty shell has one too.", "Energies are from the Fermi level, and states are counted down to −12 eV, or −17 for Nb 4d, Te 5s and Te 5p. A shell may have gaps between its marks, so its centre is a mean and needn't be a level. Weight in a distant band can pull a mark far out, and the centre too.", "Densities of states are of both spins, and are converged to about 5%, except beside narrow peaks and in dips. Those at the Fermi level are averaged over about 0.1 eV, so beside a steep edge they take in its tail.", "The rest of the states lies in shells that aren't named, such as most elements' outer s, or in no orbital, as between the atoms. Most metals' empty p shells aren't projected on, so their neighbours' counts and shares take in part of that weight.", "These states are calculated without spin–orbit coupling, which would split Te 5p.", "The remaining notes are on the crystal's structure and ground state.", "r²SCAN+rVV10 can give a metal moments that are too large, or that the real one lacks, and can choose the wrong order."], "caution": "The crystal's structure or ground state is in some doubt; see the notes after the results.", "structure": {"cell": {"a": 3.668, "b": 12.595, "c": 13.286}, "sites": [["Fe", "2a", 0, 0.0369, 0], ["Fe", "2a", 0, 0.2597, 0.4866], ["Nb", "2a", 0, 0.554, 1.0012], ["Nb", "2a", 0, 0.7749, 0.4917], ["Te", "2a", 0, 0.0687, 0.3964], ["Te", "2a", 0, 0.1675, 0.8472], ["Te", "2a", 0, 0.3495, 0.1071], ["Te", "2a", 0, 0.3874, 0.6446], ["Te", "2a", 0, 0.5709, 0.389], ["Te", "2a", 0, 0.6944, 0.8505], ["Te", "2a", 0, 0.8461, 0.0876], ["Te", "2a", 0, 0.9204, 0.6386]], "relaxed_in": "r²SCAN+rVV10", "starting_structure": "a guess, made by putting other elements into another crystal's structure, and relaxing or resizing it with learned potentials"}, "values": {"filled_shells": {"Fe 3d": {"electrons_per_atom": 6.8, "centre_eV": -2.51, "lower_mark_eV": -4.4, "upper_mark_eV": -0.8}, "Nb 4d": {"electrons_per_atom": 4.3, "centre_eV": -2.61, "lower_mark_eV": null, "upper_mark_eV": -0.7}, "Te 5s": {"electrons_per_atom": 1.8, "centre_eV": -11.5, "lower_mark_eV": -12.7, "upper_mark_eV": -7.5}, "Te 5p": {"electrons_per_atom": 4.2, "centre_eV": -3.19, "lower_mark_eV": -5.4, "upper_mark_eV": -1.1}}, "states_at_the_fermi_level_per_eV_per_atom": 0.31, "mean_states_per_eV_per_atom_in_ranges_from_the_fermi_level": {"−1.5 to 0 eV": 0.66, "−0.3 to 0 eV": 0.34, "0 to 0.3 eV": 0.29, "0 to 1.5 eV": 0.66}, "shares_at_the_fermi_level_percent": {"Te 5p": 52, "Nb 4d": 22, "Fe 3d": 20, "Te 5s": 2, "the rest": 3}, "states_at_the_fermi_level_per_eV_per_atom_of_its_element": {"Fe 3d": 0.38, "Nb 4d": 0.41, "Te 5s": 0.009, "Te 5p": 0.24}}, "ground_state": {"method": "r²SCAN+rVV10", "program": "our DFT code", "energy_above_hull_meV_per_atom": 29, "magnetic_order": "ferrimagnetic", "kind_of_order_is_decided_in_this_method": false}, "notes_on_the_results": {"notes": ["Part of Nb 4d lies far down, among the s bands, which pull its lower mark down to −7.1 eV, so that isn't given as a value.", "Within 1.5 eV of the Fermi level the density of states, per eV and atom and averaged over about 0.1 eV, is highest (1.00) at +0.95 eV. Within 1.5 eV of the Fermi level it is lowest (0.27) at +0.10 eV.", "The remaining notes are on the crystal's structure and ground state.", "The magnetic order is undecided, since the lowest states are too close to rank with confidence."]}, "run_times": {"this_property": ["Our DFT code, r²SCAN+rVV10 single point with density of states (24 atoms, 90 k-points, 540-point k-mesh for the density of states, spin-polarised): 17 min on 16 vCPUs (AMD EPYC)."]}}